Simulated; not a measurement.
{"material": "amorphous Si₉₂Y₈ oxide", "family": "silicate, aluminate and oxynitride glasses", "design": {"Al": 0, "Mg": 0, "Sr": 0, "La": 0, "Y": 8, "Sc": 0, "Ta": 0, "Ti": 0, "nitrogen": 0}, "nominal_atomic_percent": {"Si": 31.08, "Y": 2.7, "O": 66.22}, "method": "One small cell of this glass, which a learned potential quenched from the melt. r²SCAN in the DFT code relaxed the atoms without spin, in a cell whose volume the potential had set, and HSE06 was run on the result. A gap lies between a cell's highest filled and lowest empty levels at Γ, so tail and defect states count. The formation energy is from the elements' crystals and O₂ and N₂ molecules, with no correction. The quench is many orders of magnitude faster than any real melt's, and the glass has no hydrogen or pores, so a deposited film may be denser or lighter. This composition may crystallise or unmix when it is really melted.", "check_against_measurements": "None of these values has been checked against measurements.", "atoms_in_the_cell": {"O": 53, "Si": 25, "Y": 2}, "shows_crystalline_order": false, "formation_energy_ev_per_atom": -2.969, "r2scan_gap_ev": 5.241, "hse06_gap_ev": 6.333, "relaxation": {"converged": true, "steps": 7, "energy_change_ev": -0.069, "largest_force_left_ev_per_angstrom": 0.024}, "structure_from_the_learned_potential": {"cubic_cell_side_angstrom": 10.678, "positions_angstrom": {"O": [[0.814, 1.353, 1.834], [10.675, 2.792, 10.496], [9.552, 10.343, 6.162], [7.763, 10.398, 9.156], [3.434, 5.364, 7.872], [5.43, 3.71, 8.76], [6.181, 6.547, 0.179], [3.148, 7.77, 3.892], [5.111, 7.614, 2.144], [8.186, 5.863, 2.093], [0.873, 8.601, 5.254], [5.513, 6.568, 4.511], [5.805, 5.219, 6.734], [6.024, 9.04, 0.003], [7.158, 8.642, 5.905], [1.97, 3.722, 9.141], [3.644, 7.658, 0.103], [0.926, 8.557, 0.002], [10.133, 0.697, 3.931], [7.587, 4.608, 10.401], [5.426, 9.18, 4.053], [0.362, 3.814, 2.275], [3.192, 1.518, 4.972], [0.641, 5.127, 7.393], [6.73, 4.196, 4.381], [2.073, 4.021, 4.371], [2.757, 9.172, 9.015], [8.932, 2.297, 1.604], [10.287, 3.436, 4.88], [10.624, 2.329, 7.941], [7.539, 0.101, 1.132], [1.757, 6.535, 9.341], [6.535, 2.168, 2.534], [7.98, 3.117, 8.285], [8.777, 8.642, 0.093], [9.576, 7.878, 6.654], [5.951, 4.601, 1.869], [6.805, 2.22, 10.533], [1.728, 10.01, 3.268], [10.507, 5.738, 3.799], [10.288, 7.25, 1.758], [3.155, 9.682, 5.523], [10.202, 9.816, 1.849], [3.162, 0.589, 7.47], [8.807, 7.679, 3.991], [4.419, 3.378, 3.626], [1.599, 0.98, 9.421], [8.55, 1.898, 5.974], [4.016, 3.443, 6.299], [0.736, 9.828, 7.674], [5.423, 0.184, 6.014], [7.924, 6.052, 5.77], [7.579, 0.035, 4.407]], "Si": [[6.436, 5.498, 5.299], [0.938, 2.473, 9.215], [2.263, 7.936, 9.964], [8.381, 7.615, 5.569], [2.077, 10.486, 8.391], [0.398, 0.114, 2.754], [4.644, 4.389, 7.478], [5.197, 7.764, 0.557], [10.517, 2.581, 1.396], [0.509, 4.231, 3.852], [1.884, 5.204, 8.39], [9.424, 6.577, 2.923], [5.919, 3.555, 3.099], [6.914, 3.452, 9.455], [10.611, 9.122, 6.454], [7.455, 1.702, 1.269], [7.52, 9.7, 10.572], [8.94, 0.7, 4.995], [10.219, 8.567, 0.853], [6.395, 9.872, 5.121], [3.364, 3.134, 4.829], [7.03, 5.447, 0.999], [4.772, 7.757, 3.681], [2.216, 8.997, 4.431], [3.79, 0.394, 5.991]], "Y": [[9.573, 4.005, 6.735], [8.802, 1.082, 7.979]]}}, "structure_relaxed_by_dft": {"cubic_cell_side_angstrom": 10.678, "positions_angstrom": {"O": [[0.813, 1.36, 1.831], [10.663, 2.765, 10.486], [9.512, 10.328, 6.142], [7.813, 10.382, 9.204], [3.448, 5.363, 7.906], [5.438, 3.714, 8.767], [6.165, 6.536, 0.164], [3.133, 7.796, 3.861], [5.122, 7.597, 2.15], [8.181, 5.883, 2.079], [0.846, 8.623, 5.187], [5.479, 6.593, 4.526], [5.802, 5.246, 6.749], [6.03, 9.045, 0.038], [7.164, 8.668, 5.876], [1.971, 3.708, 9.152], [3.648, 7.663, 0.097], [0.929, 8.549, 0.018], [10.131, 0.701, 3.927], [7.592, 4.602, 10.414], [5.399, 9.208, 4.04], [0.362, 3.822, 2.269], [3.19, 1.521, 4.99], [0.673, 5.122, 7.384], [6.701, 4.224, 4.385], [2.072, 4.011, 4.372], [2.734, 9.151, 9.0], [8.932, 2.306, 1.613], [10.31, 3.392, 4.874], [10.632, 2.345, 7.933], [7.557, 0.101, 1.163], [1.748, 6.525, 9.351], [6.549, 2.174, 2.557], [7.978, 3.121, 8.301], [8.772, 8.605, 0.157], [9.588, 7.867, 6.614], [5.953, 4.596, 1.869], [6.813, 2.213, 10.546], [1.757, 10.05, 3.262], [10.467, 5.701, 3.828], [10.345, 7.221, 1.787], [3.146, 9.677, 5.533], [10.211, 9.8, 1.872], [3.18, 0.582, 7.479], [8.801, 7.679, 3.97], [4.414, 3.352, 3.617], [1.568, 0.954, 9.395], [8.533, 1.914, 5.966], [4.025, 3.464, 6.295], [0.757, 9.827, 7.599], [5.423, 0.189, 6.001], [7.903, 6.074, 5.75], [7.568, 0.067, 4.389]], "Si": [[6.41, 5.524, 5.303], [0.938, 2.464, 9.213], [2.259, 7.926, 9.968], [8.376, 7.627, 5.546], [2.073, 10.473, 8.371], [0.408, 0.118, 2.755], [4.655, 4.39, 7.488], [5.197, 7.762, 0.56], [10.514, 2.58, 1.394], [0.507, 4.208, 3.851], [1.898, 5.19, 8.406], [9.426, 6.561, 2.922], [5.917, 3.56, 3.103], [6.918, 3.447, 9.471], [10.599, 9.129, 6.405], [7.457, 1.701, 1.284], [7.535, 9.692, 10.612], [8.934, 0.712, 4.994], [10.229, 8.54, 0.881], [6.39, 9.892, 5.094], [3.369, 3.137, 4.83], [7.021, 5.449, 0.996], [4.759, 7.773, 3.674], [2.217, 9.018, 4.415], [3.789, 0.391, 5.994]], "Y": [[9.623, 3.997, 6.739], [8.793, 1.09, 7.992]]}}, "run_times": ["a learned potential's quench at 7 K/ps in LAMMPS, 4 melts to a run, 4 runs (400 to 402 atoms): 3,536 to 4,125 s each on 4 vCPUs (AMD EPYC).", "a learned potential's quench of 6 small cells in LAMMPS (80 atoms): 284 s on 4 vCPUs (AMD EPYC).", "r²SCAN relaxation, 6 runs (80 atoms): 18 to 53 s each on 16 vCPUs (AMD EPYC).", "r²SCAN single point, 6 runs (80 atoms): 6 to 14 s each on 16 vCPUs (AMD EPYC, Intel Xeon).", "HSE06 single point, 6 runs (80 atoms): 16 to 30 s each on 16 vCPUs (AMD EPYC, Intel Xeon)."]}